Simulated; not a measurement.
{"formula": "RbCmS4", "space_group": "P4/nbm", "property": "orbital make-up of the electronic states", "method": {"name": "r²SCAN+rVV10, with Löwdin's projections of the states", "program": "our DFT code", "known_error": "In our tests on 61 crystals, our DFT code and VASP agreed within 0.05 eV on a centre and 1 point on a share nine times in ten, but another choice of orbitals often changes a share by 10 to 60% of itself, and typically moves a centre by 0.1 eV, or by 0.3 for an early metal's d and 0.7 for a metal's p."}, "notes": ["Our DFT code projects the states on free atoms' orbitals, made orthogonal by Löwdin's method, and our own script averages over energy, so counts and shares are approximate.", "A shell's centre is the mean energy of the middle 80% of its filled states, over all its element's atoms, and its marks are the means around their 10% and 90% points. Its count includes its share of the bonds, so a formally empty shell has one too.", "Energies are from the valence-band top, and states are counted down to −12 eV, or −17 for Rb 4p, Cm 6d and S 3p. A shell may have gaps between its marks, so its centre is a mean and needn't be a level. Weight in a distant band can pull a mark far out, and the centre too.", "In reality the 5f states of Cm are much changed by spin–orbit coupling and by correlation, which are left out, so their figures are only a rough guide.", "The shares of the highest filled and the lowest empty state are means over any states that are degenerate with them. Those within 0.3 eV can differ, since a flatter band nearby can outweigh that state.", "The rest of the states lies in shells that aren't named, such as most elements' outer s, or in no orbital, as between the atoms. Most metals' empty p shells aren't projected on, so their neighbours' counts and shares take in part of that weight.", "The d shell of Cm is wide enough to take in part of the neighbours' states, so its weight in the filled states can be too high.", "These states are calculated without spin–orbit coupling, which would split Rb 4p.", "The remaining notes are on the crystal's structure and ground state.", "Nearly all the compounds of Cm from which the hull is built are copies of like elements' compounds, so a missing competing phase is likelier than usual.", "The gap in r²SCAN+rVV10 is typically 20 to 30% too narrow, by our tests.", "r²SCAN+rVV10 can choose the wrong magnetic order, or give one to a crystal that really has none."], "values": {"filled_shells": {"Rb 4p": {"electrons_per_atom": 6.0, "centre_eV": -11.18, "lower_mark_eV": -11.6, "upper_mark_eV": -10.8}, "Cm 6d": {"electrons_per_atom": 2.0, "centre_eV": null, "lower_mark_eV": null, "upper_mark_eV": -1.2}, "Cm 5f": {"electrons_per_atom": 7.1, "centre_eV": -2.9, "lower_mark_eV": -3.4, "upper_mark_eV": -2.4}, "S 3p": {"electrons_per_atom": 4.5, "centre_eV": -3.31, "lower_mark_eV": -6.5, "upper_mark_eV": -1.0}}, "shares_within_0.3_eV_of_the_valence_band_top_percent": {"S 3p": 78, "Cm 5f": 14, "Cm 6d": 6, "the rest": 1}, "shares_within_0.3_eV_of_the_conduction_band_bottom_percent": {"S 3p": 40, "Cm 6d": 21, "Cm 5f": 20, "the rest": 18}, "shares_of_the_highest_filled_state_percent": {"S 3p": 78, "Cm 5f": 16, "Cm 6d": 5, "the rest": 1}, "shares_of_the_lowest_empty_state_percent": {"S 3p": 40, "Cm 6d": 26, "Cm 5f": 12, "the rest": 22}}, "structure": {"origin_choice": 2, "cell": {"a": 5.997, "c": 8.214}, "sites": [["Rb", "2a", 0.25, 0.25, 0], ["Cm", "2b", 0.25, 0.25, 0.5], ["S", "8m", 0.1259, 0.8741, 0.2985]], "relaxed_in": "r²SCAN+rVV10", "starting_structure": "a guess, made by putting other elements into another crystal's structure, with its cell estimated from like compounds, by learned potentials and a fit to DFT's volumes"}, "ground_state": {"method": "r²SCAN+rVV10", "program": "our DFT code", "energy_above_hull_meV_per_atom": 2, "magnetic_order": "antiferromagnetic"}, "notes_on_the_results": {"notes": ["Part of Cm 6d lies far down, among the s bands, which pull its lower mark down to −13.3 eV, and can pull its centre too, which comes out at −4.51 eV, so neither is given as a value.", "The highest energy at which Rb 4p holds most of the states is −10.79 eV, with no empty range between that and the next filled states."]}, "run_times": {"this_property": ["Our DFT code, r²SCAN+rVV10 single point with density of states (12 atoms, 75 k-points, 700-point k-mesh for the density of states, spin-polarised): 84 s on 16 vCPUs (Intel Xeon)."]}}